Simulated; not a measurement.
{"material": "Pm-3m LaB₆(111) on Cmcm Ca₃VN₃(010)", "family": "metals on semiconductors and insulators", "design": {"substrate": "Ca3VN3", "film": "LaB6", "fit": 1}, "method": "One abrupt interface between two stoichiometric slabs in vacuum, at 0 K, with the film strained to the substrate. Indices are on the axes of each space group's standard setting. Each crystal was relaxed beforehand in r²SCAN+rVV10 in VASP. The learned potential PET-MAD ranked its faces and endings, and with D3 chose the arrangement, and but for magnetic metals and some other magnets set the film's thinning and inner displacements and each slab's far face, which DFT holds as they are. r²SCAN+rVV10 in our DFT code (PAW, 480 eV, dipole correction) relaxed up to 6 Å on each side of the interface, and the same atoms of each slab alone, for up to three pairs of endings. The values are those of the pair with the highest work of separation less the cost of its two cuts, which is the potential's less what the bare slabs gain in DFT. Band edges are those of the unstrained bulk crystals in HSE06, plus any spin–orbit shift from r²SCAN in VASP, lined up by the atoms' potentials in each slab's middle, and followed to the interface along any field there.", "check_against_measurements": {"summary": "The barriers were compared with published measurements on 249 pairs, whatever face was measured and with a pair's two barriers related by its measured gap, and were 0.45 eV off for electrons and 0.53 for holes (root mean square), with the largest misses on wide gaps. Their differences between two substrates under one metal beat predicting none, though for electrons only narrowly without the gaps of over 5 eV, but those between two metals on one substrate didn't: they were 0.44 eV off against 0.38, though 70% of those measured at 0.2 eV or more had the right sign. The works were compared with those of 62 pairs, mostly from liquid drops on ceramics or glass and then raised by 28% (the median by which the solid metals' calculated surface energies exceed their liquids' measured surface tensions), and were 0.76 J/m² too high on average, most of all on nitrides, SiC and diamond, and their differences were worse than predicting none (1.04 against 0.54 J/m²). The dipole is unchecked. Where two metals' barriers were calculated to differ by 0.65 eV or more, the measured difference was typically a third of that, so a ranking of metals is the calculation's, and may not hold in real contacts. The 25 electron barriers that were calculated at 0.6 eV or less, with 1.5 eV or more for holes, were 0.5 eV too low on average. About a fifth of the library was added after this comparison: most of its magnets, ordered alloys and semimetals, every crystal of over 24 atoms, and those with Pr, Nd or a noble gas. Eleven electron barriers with those metals, seven of them Cr's, were then 0.77 eV off, or 0.43 without Cr on BN, which was 2.2 eV too low. Three more were stopped unfinished.", "properties": {"electron barrier": {"bar": "missed, with an error in a change of substrate of 0.63 eV, against a bar of 0.40 and 1.31 for predicting no change", "least_change_taken_as_resolved": "0.65 eV"}, "hole barrier": {"bar": "missed, with an error in a change of substrate of 0.80 eV, against a bar of 0.40 and 1.71 for predicting no change", "least_change_taken_as_resolved": "0.8 eV"}}, "failed": {"a barrier's change between two metals on one substrate": "an error of 0.44 eV, against a bar of 0.40 and 0.38 for predicting no change", "work of separation": "an error in a change of 1.04 J/m², against a bar of 0.45 and 0.54 for predicting no change"}}, "known_limit": "Against measurements of liquid metals on crystals with a gap, this method's works of separation did worse than predicting no change. They are those of ideal, clean faces, and can be many times the measured ones, above all on diamond, SiC and nitrides.", "warnings": ["Nothing tests how far the two crystals would react in time, or whether this interface could be grown. Other faces, endings or oxygen contents can give very different values."], "substrate": {"formula": "Ca3VN3", "space_group": "Cmcm", "lattice_lengths_A": [8.495, 10.317, 5.046], "face": "(010)", "cells_in_the_ending": 1, "outer_planes_before_relaxing": "Ca₃N₃, V at 0.9 Å, V at 2.0 Å, Ca₃N₃ at 2.8 Å", "on_the_relaxed_bare_face": "each element's outermost atom lies at a depth of 0.0 Å for Ca, 0.3 Å for N and 1.0 Å for V", "hse06_gap_eV": 1.91, "r2scan_rvv10_gap_without_spin_orbit_coupling_eV": 1.05, "spin_orbit_coupling_included": false, "bare_ionisation_energy_eV": 2.88, "bare_electron_affinity_eV": 0.97}, "film": {"formula": "LaB6", "space_group": "Pm-3m", "lattice_lengths_A": [4.148, 4.148, 4.148], "face": "(111)", "cells_in_the_ending": 1, "outer_planes_before_relaxing": "B₃, La at 0.5 Å, B₃ at 1.0 Å, B₃ at 2.4 Å", "on_the_relaxed_bare_face": "each element's outermost atom lies at a depth of 0.0 Å for B and 0.5 Å for La", "note": "The lattice lengths are the unstrained crystal's, and the bare levels the strained film's.", "bare_work_function_eV": 3.93}, "fit": "3 cells of LaB₆(111) on 2 of Ca₃VN₃(010), with [11-2] along [101], in 85.7 Å² and 245 atoms; the film is strained by −0.7% and −3.5% in the plane and +1.3% along its normal", "values": {"electron_barrier_eV": 1.29, "hole_barrier_eV": 0.61, "work_of_separation_J_per_m2": 0.97, "shortest_distance_across_A": 2.51, "interface_dipole_eV": 1.66}, "standard_errors": {}, "definitions": {"electron_barrier_eV": "The substrate's conduction edge less the Fermi level.", "hole_barrier_eV": "The Fermi level less the substrate's valence edge.", "work_of_separation_J_per_m2": "The energy to part the interface into two relaxed slabs, with the film still strained.", "shortest_distance_across_A": "The shortest distance between an atom of the substrate and one of the film.", "interface_dipole_eV": "How far joining raises the film's levels against the substrate's, from where a common vacuum level puts them."}, "search": ["the learned potential PET-MAD, with D3's dispersion, relaxed 32 placings, and has a work of separation of 1.05 J/m² for this one", "Ca₃VN₃ ends, before relaxing and in one cell of its face, in Ca₃N₃, V at 0.9 Å, V at 2.0 Å, Ca₃N₃ at 2.8 Å", "LaB₆ ends, before relaxing and in one cell of its face, in B₃, La at 0.5 Å, B₃ at 1.0 Å, B₃ at 2.4 Å"], "other_endings": [], "bonding": "shortest distance across 2.51 Å (La–N, the film's atom first); contacts within 1.17 times their covalent radii and 0.7 Å of both atoms' shortest: La–N 2.3 per nm² at 2.51 Å, B–Ca 8.2 per nm² at 2.55–2.93 Å, La–Ca 1.2 per nm² at 3.24 Å", "structure": {"cell_A": [[5.046, 8.495, 0.0], [-5.046, 8.495, 0.0], [0.0, 0.0, 50.4]], "symbols": "Ca Ca Ca N N N V V N N N Ca Ca Ca Ca Ca Ca N N N V V N N N Ca Ca Ca Ca Ca Ca N N N V V N N N Ca Ca Ca Ca Ca Ca N N N V V N N N Ca Ca Ca Ca Ca Ca N N N V V N N N Ca Ca Ca Ca Ca Ca N N N V V N N N Ca Ca Ca Ca Ca Ca N N N V V N N N Ca Ca Ca Ca Ca Ca N N N V V N N N Ca Ca Ca Ca Ca Ca N N N V V N N N Ca Ca Ca Ca Ca Ca N N N V V N N N Ca Ca Ca B B B La B B B B B B La B B B B B B La B B B B B B La B B B B B B La B B B B B B La B B B B B B La B B B B B B La B B B B B B La B B B B B B La B B B B B B La B B B B B B La B B B B B B La B B B B B B La B B B B B B La B B B", "substrate_atoms": 140, "positions_from_the_learned_potential_A": [[1.26, 4.25, 6.94], [-1.26, 10.41, 7.23], [3.79, 6.57, 7.23], [1.25, 6.8, 7.31], [-3.79, 10.18, 7.31], [-1.27, 12.74, 7.29], [-3.78, 8.49, 7.96], [-1.26, 12.74, 9.08], [-3.79, 8.49, 9.77], [-1.26, 14.4, 9.79], [-1.26, 11.08, 9.79], [1.26, 2.42, 9.86], [1.26, 6.07, 9.86], [-1.26, 8.49, 9.95], [-3.78, 8.5, 12.16], [-1.26, 14.56, 12.23], [-1.26, 10.93, 12.23], [1.26, 2.6, 12.33], [1.26, 5.89, 12.33], [-1.26, 8.5, 12.35], [1.26, 4.25, 13.08], [-1.26, 8.5, 14.17], [1.26, 4.25, 14.89], [-1.26, 10.14, 14.92], [3.78, 6.85, 14.92], [1.26, 6.68, 15.01], [-3.78, 10.31, 15.01], [-1.26, 12.74, 15.08], [1.26, 4.25, 17.32], [-1.26, 10.31, 17.39], [3.78, 6.68, 17.39], [1.26, 6.85, 17.48], [-3.78, 10.14, 17.48], [-1.26, 12.74, 17.51], [-3.78, 8.5, 18.24], [-1.26, 12.74, 19.32], [-3.78, 8.5, 20.05], [-1.26, 14.39, 20.08], [-1.26, 11.1, 20.08], [1.26, 2.43, 20.17], [1.26, 6.06, 20.17], [-1.26, 8.5, 20.24], [-3.78, 8.5, 22.48], [-1.26, 14.56, 22.55], [-1.26, 10.93, 22.55], [1.26, 2.6, 22.64], [1.26, 5.89, 22.64], [-1.26, 8.5, 22.67], [1.26, 4.25, 23.39], [-1.26, 8.5, 24.48], [1.26, 4.25, 25.21], [-1.26, 10.14, 25.23], [3.78, 6.85, 25.23], [1.26, 6.68, 25.33], [-3.78, 10.31, 25.33], [-1.26, 12.74, 25.4], [1.27, 4.31, 27.67], [-1.25, 10.3, 27.67], [3.77, 6.63, 27.71], [1.24, 6.86, 27.7], [-3.78, 10.18, 27.73], [-1.25, 12.67, 27.84], [-3.76, 8.5, 28.4], [-1.24, 12.73, 29.65], [-3.72, 8.5, 30.15], [-1.3, 14.43, 30.12], [-1.34, 11.16, 30.61], [1.19, 2.34, 30.39], [1.43, 6.19, 30.79], [-1.31, 8.51, 30.69], [1.26, 12.74, 6.94], [3.78, 10.41, 7.23], [-1.26, 6.57, 7.23], [-3.8, 6.8, 7.31], [1.26, 10.18, 7.31], [-1.27, 4.24, 7.29], [1.27, 8.49, 7.96], [-1.26, 4.24, 9.08], [1.26, 8.49, 9.77], [-1.26, 5.91, 9.79], [-1.26, 2.59, 9.79], [1.26, 10.91, 9.86], [1.26, 14.57, 9.86], [3.79, 8.49, 9.95], [1.26, 8.5, 12.16], [-1.26, 6.06, 12.23], [-1.26, 2.43, 12.23], [1.26, 11.1, 12.33], [1.26, 14.39, 12.33], [3.78, 8.5, 12.35], [1.26, 12.74, 13.08], [3.78, 8.5, 14.17], [1.26, 12.74, 14.89], [3.78, 10.14, 14.92], [-1.26, 6.85, 14.92], [-3.78, 6.68, 15.01], [1.26, 10.31, 15.01], [-1.26, 4.25, 15.08], [1.26, 12.74, 17.32], [3.78, 10.31, 17.39], [-1.26, 6.68, 17.39], [-3.78, 6.85, 17.48], [1.26, 10.14, 17.48], [-1.26, 4.25, 17.51], [1.26, 8.5, 18.24], [-1.26, 4.25, 19.32], [1.26, 8.5, 20.05], [-1.26, 5.89, 20.08], [-1.26, 2.6, 20.08], [1.26, 10.93, 20.17], [1.26, 14.56, 20.17], [3.78, 8.5, 20.24], [1.26, 8.5, 22.48], [-1.26, 6.06, 22.55], [-1.26, 2.43, 22.55], [1.26, 11.1, 22.64], [1.26, 14.39, 22.64], [3.78, 8.5, 22.67], [1.26, 12.74, 23.39], [3.78, 8.5, 24.48], [1.26, 12.74, 25.21], [3.78, 10.14, 25.23], [-1.26, 6.85, 25.23], [-3.78, 6.68, 25.33], [1.26, 10.31, 25.33], [-1.26, 4.25, 25.4], [1.27, 12.69, 27.67], [3.77, 10.37, 27.7], [-1.25, 6.69, 27.67], [-3.78, 6.82, 27.72], [1.24, 10.14, 27.7], [-1.24, 4.32, 27.84], [1.28, 8.5, 28.47], [-1.24, 4.27, 29.65], [1.56, 8.5, 30.2], [-1.34, 5.83, 30.61], [-1.3, 2.56, 30.12], [1.44, 10.81, 30.8], [1.19, 14.65, 30.38], [3.92, 8.5, 30.5], [4.62, 8.5, 43.46], [-1.81, 6.47, 43.45], [-1.81, 10.54, 43.46], [0.3, 8.5, 43.03], [-4.04, 8.5, 42.68], [-2.56, 7.66, 42.67], [-2.56, 9.35, 42.67], [-2.07, 8.5, 41.19], [-3.56, 9.36, 41.2], [-3.56, 7.65, 41.19], [-1.39, 11.33, 40.67], [-0.72, 8.5, 40.2], [0.79, 7.64, 40.19], [0.79, 9.36, 40.19], [1.28, 8.51, 38.74], [-0.22, 9.35, 38.74], [-0.2, 7.65, 38.74], [-3.08, 8.5, 38.26], [2.62, 8.51, 37.74], [-0.9, 10.48, 37.74], [-0.89, 6.52, 37.74], [4.64, 8.5, 36.33], [-1.9, 6.53, 36.31], [-1.91, 10.47, 36.31], [0.24, 8.49, 35.81], [-4.11, 8.5, 35.36], [-2.61, 7.64, 35.33], [-2.61, 9.36, 35.33], [-2.15, 8.5, 33.87], [-3.62, 9.35, 33.89], [-3.62, 7.64, 33.89], [-1.45, 11.36, 33.1], [-0.71, 8.5, 33.15], [0.67, 7.7, 33.08], [0.68, 9.29, 33.07], [-0.42, 11.33, 43.46], [3.23, 9.3, 43.45], [-1.81, 4.87, 43.46], [0.3, 2.84, 43.03], [1.0, 11.33, 42.68], [2.49, 10.49, 42.67], [2.48, 12.18, 42.67], [2.98, 11.33, 41.19], [1.48, 12.19, 41.2], [1.48, 10.48, 41.19], [-1.39, 5.67, 40.67], [-0.72, 2.84, 40.2], [0.79, 1.98, 40.19], [0.79, 3.7, 40.19], [1.28, 2.85, 38.74], [-0.22, 3.68, 38.74], [-0.2, 1.98, 38.74], [1.97, 11.33, 38.26], [-2.41, 11.35, 37.74], [-0.91, 4.8, 37.73], [4.14, 9.36, 37.74], [-0.4, 11.33, 36.29], [3.12, 9.38, 36.31], [-1.91, 4.81, 36.28], [0.3, 2.86, 35.75], [0.94, 11.35, 35.27], [2.44, 10.51, 35.28], [2.45, 12.21, 35.24], [2.92, 11.33, 33.76], [1.42, 12.19, 33.78], [1.43, 10.5, 33.81], [-1.45, 5.63, 33.09], [-0.73, 2.79, 32.9], [0.67, 1.99, 33.04], [0.69, 3.61, 32.94], [-0.42, 5.67, 43.46], [-1.81, 12.13, 43.45], [3.23, 7.71, 43.46], [0.3, 14.17, 43.03], [1.0, 5.67, 42.68], [2.49, 4.83, 42.67], [2.48, 6.52, 42.67], [2.98, 5.67, 41.19], [1.48, 6.53, 41.2], [1.48, 4.82, 41.19], [3.66, 8.5, 40.67], [-0.72, 14.16, 40.2], [0.79, 13.31, 40.19], [0.79, 15.03, 40.19], [1.28, 14.17, 38.74], [-0.22, 15.01, 38.74], [-0.2, 13.31, 38.74], [1.97, 5.67, 38.26], [-2.41, 5.66, 37.74], [4.13, 7.63, 37.74], [-0.9, 12.2, 37.73], [-0.4, 5.66, 36.29], [-1.9, 12.19, 36.28], [3.12, 7.63, 36.31], [0.3, 14.13, 35.75], [0.94, 5.64, 35.28], [2.46, 4.79, 35.24], [2.44, 6.49, 35.29], [2.91, 5.66, 33.77], [1.43, 6.49, 33.81], [1.42, 4.79, 33.78], [3.6, 8.5, 33.69], [-0.73, 14.21, 32.91], [0.68, 13.38, 32.94], [0.67, 15.0, 33.04]], "relaxed_positions_A": [[1.26, 4.25, 6.94], [-1.26, 10.41, 7.23], [3.79, 6.57, 7.23], [1.25, 6.8, 7.31], [-3.79, 10.18, 7.31], [-1.27, 12.74, 7.29], [-3.78, 8.49, 7.96], [-1.26, 12.74, 9.08], [-3.79, 8.49, 9.77], [-1.26, 14.4, 9.79], [-1.26, 11.08, 9.79], [1.26, 2.42, 9.86], [1.26, 6.07, 9.86], [-1.26, 8.49, 9.95], [-3.78, 8.5, 12.16], [-1.26, 14.56, 12.23], [-1.26, 10.93, 12.23], [1.26, 2.6, 12.33], [1.26, 5.89, 12.33], [-1.26, 8.5, 12.35], [1.26, 4.25, 13.08], [-1.26, 8.5, 14.17], [1.26, 4.25, 14.89], [-1.26, 10.14, 14.92], [3.78, 6.85, 14.92], [1.26, 6.68, 15.01], [-3.78, 10.31, 15.01], [-1.26, 12.74, 15.08], [1.26, 4.25, 17.32], [-1.26, 10.31, 17.39], [3.78, 6.68, 17.39], [1.26, 6.85, 17.48], [-3.78, 10.14, 17.48], [-1.26, 12.74, 17.51], [-3.78, 8.5, 18.24], [-1.26, 12.74, 19.32], [-3.78, 8.5, 20.05], [-1.26, 14.39, 20.08], [-1.26, 11.1, 20.08], [1.26, 2.43, 20.17], [1.26, 6.06, 20.17], [-1.26, 8.5, 20.24], [-3.78, 8.5, 22.48], [-1.26, 14.56, 22.55], [-1.26, 10.93, 22.55], [1.26, 2.6, 22.64], [1.26, 5.89, 22.64], [-1.26, 8.5, 22.67], [1.26, 4.25, 23.39], [-1.26, 8.5, 24.48], [1.26, 4.25, 25.21], [-1.26, 10.14, 25.23], [3.78, 6.85, 25.23], [1.26, 6.68, 25.33], [-3.78, 10.31, 25.33], [-1.26, 12.74, 25.4], [1.25, 4.28, 27.66], [-1.27, 10.29, 27.67], [3.75, 6.64, 27.71], [1.23, 6.84, 27.73], [-3.79, 10.18, 27.75], [-1.27, 12.67, 27.87], [-3.8, 8.5, 28.43], [-1.28, 12.74, 29.68], [-3.76, 8.5, 30.18], [-1.32, 14.44, 30.17], [-1.34, 11.17, 30.68], [1.17, 2.34, 30.4], [1.35, 6.2, 30.68], [-1.31, 8.5, 30.68], [1.26, 12.74, 6.94], [3.78, 10.41, 7.23], [-1.26, 6.57, 7.23], [-3.8, 6.8, 7.31], [1.26, 10.18, 7.31], [-1.27, 4.24, 7.29], [1.27, 8.49, 7.96], [-1.26, 4.24, 9.08], [1.26, 8.49, 9.77], [-1.26, 5.91, 9.79], [-1.26, 2.59, 9.79], [1.26, 10.91, 9.86], [1.26, 14.57, 9.86], [3.79, 8.49, 9.95], [1.26, 8.5, 12.16], [-1.26, 6.06, 12.23], [-1.26, 2.43, 12.23], [1.26, 11.1, 12.33], [1.26, 14.39, 12.33], [3.78, 8.5, 12.35], [1.26, 12.74, 13.08], [3.78, 8.5, 14.17], [1.26, 12.74, 14.89], [3.78, 10.14, 14.92], [-1.26, 6.85, 14.92], [-3.78, 6.68, 15.01], [1.26, 10.31, 15.01], [-1.26, 4.25, 15.08], [1.26, 12.74, 17.32], [3.78, 10.31, 17.39], [-1.26, 6.68, 17.39], [-3.78, 6.85, 17.48], [1.26, 10.14, 17.48], [-1.26, 4.25, 17.51], [1.26, 8.5, 18.24], [-1.26, 4.25, 19.32], [1.26, 8.5, 20.05], [-1.26, 5.89, 20.08], [-1.26, 2.6, 20.08], [1.26, 10.93, 20.17], [1.26, 14.56, 20.17], [3.78, 8.5, 20.24], [1.26, 8.5, 22.48], [-1.26, 6.06, 22.55], [-1.26, 2.43, 22.55], [1.26, 11.1, 22.64], [1.26, 14.39, 22.64], [3.78, 8.5, 22.67], [1.26, 12.74, 23.39], [3.78, 8.5, 24.48], [1.26, 12.74, 25.21], [3.78, 10.14, 25.23], [-1.26, 6.85, 25.23], [-3.78, 6.68, 25.33], [1.26, 10.31, 25.33], [-1.26, 4.25, 25.4], [1.25, 12.71, 27.66], [3.75, 10.36, 27.71], [-1.27, 6.7, 27.67], [-3.79, 6.81, 27.75], [1.23, 10.16, 27.73], [-1.27, 4.32, 27.87], [1.24, 8.5, 28.46], [-1.28, 4.26, 29.68], [1.45, 8.5, 30.19], [-1.34, 5.82, 30.68], [-1.32, 2.56, 30.17], [1.35, 10.8, 30.68], [1.17, 14.66, 30.4], [3.85, 8.5, 30.48], [4.68, 8.49, 43.52], [-1.75, 6.46, 43.52], [-1.76, 10.53, 43.52], [0.36, 8.5, 43.1], [-3.98, 8.5, 42.74], [-2.5, 7.65, 42.73], [-2.5, 9.34, 42.74], [-2.01, 8.49, 41.25], [-3.5, 9.35, 41.26], [-3.51, 7.64, 41.26], [-1.33, 11.33, 40.73], [-0.66, 8.49, 40.26], [0.85, 7.64, 40.26], [0.85, 9.36, 40.26], [1.34, 8.5, 38.8], [-0.16, 9.34, 38.81], [-0.14, 7.64, 38.81], [-3.02, 8.5, 38.32], [2.67, 8.5, 37.8], [-0.84, 10.46, 37.8], [-0.84, 6.53, 37.8], [4.71, 8.49, 36.38], [-1.85, 6.53, 36.37], [-1.85, 10.46, 36.37], [0.3, 8.5, 35.88], [-4.05, 8.49, 35.38], [-2.53, 7.63, 35.35], [-2.54, 9.37, 35.35], [-2.08, 8.5, 33.88], [-3.57, 9.36, 33.93], [-3.57, 7.63, 33.93], [-1.41, 11.37, 33.18], [-0.64, 8.5, 33.14], [0.74, 7.7, 33.09], [0.74, 9.3, 33.09], [-0.36, 11.33, 43.52], [3.29, 9.29, 43.52], [-1.76, 4.87, 43.52], [0.36, 2.83, 43.1], [1.06, 11.33, 42.74], [2.54, 10.48, 42.73], [2.54, 12.17, 42.74], [3.04, 11.33, 41.25], [1.54, 12.18, 41.26], [1.54, 10.47, 41.26], [-1.33, 5.66, 40.73], [-0.66, 2.83, 40.26], [0.85, 1.97, 40.26], [0.85, 3.7, 40.26], [1.34, 2.84, 38.8], [-0.16, 3.68, 38.81], [-0.14, 1.98, 38.81], [2.02, 11.33, 38.32], [-2.36, 11.33, 37.8], [-0.85, 4.79, 37.79], [4.2, 9.36, 37.8], [-0.34, 11.33, 36.36], [3.17, 9.38, 36.37], [-1.86, 4.8, 36.36], [0.34, 2.85, 35.85], [0.97, 11.35, 35.33], [2.5, 10.48, 35.33], [2.5, 12.22, 35.31], [2.98, 11.33, 33.85], [1.46, 12.21, 33.86], [1.48, 10.48, 33.88], [-1.41, 5.63, 33.18], [-0.68, 2.79, 32.97], [0.72, 2.01, 33.08], [0.73, 3.61, 33.0], [-0.36, 5.66, 43.52], [-1.75, 12.13, 43.52], [3.29, 7.7, 43.52], [0.36, 14.16, 43.1], [1.06, 5.66, 42.74], [2.54, 4.82, 42.73], [2.54, 6.51, 42.74], [3.04, 5.66, 41.25], [1.54, 6.52, 41.26], [1.54, 4.81, 41.26], [3.71, 8.49, 40.73], [-0.66, 14.16, 40.26], [0.85, 13.3, 40.26], [0.85, 15.02, 40.26], [1.34, 14.17, 38.8], [-0.16, 15.0, 38.81], [-0.14, 13.3, 38.81], [2.02, 5.66, 38.32], [-2.36, 5.67, 37.8], [4.19, 7.62, 37.8], [-0.84, 12.2, 37.79], [-0.34, 5.65, 36.36], [-1.86, 12.19, 36.36], [3.17, 7.62, 36.37], [0.34, 14.14, 35.85], [0.97, 5.63, 35.33], [2.5, 4.77, 35.31], [2.49, 6.51, 35.33], [2.98, 5.66, 33.85], [1.48, 6.51, 33.88], [1.46, 4.78, 33.86], [3.67, 8.5, 33.71], [-0.68, 14.2, 32.97], [0.72, 13.38, 33.0], [0.72, 14.99, 33.08]], "largest_force_eV_per_A": 0.032}, "run_times": ["structure search with the learned potential PET-MAD and D3 (245 atoms): 707 s on 16 vCPUs (AMD EPYC).", "r²SCAN+rVV10 potentials and edges of a bulk crystal in our DFT code (14 atoms): 5 s on 16 vCPUs (AMD EPYC).", "HSE06 band edges of a bulk crystal in our DFT code (14 atoms): 10 s on 16 vCPUs (AMD EPYC).", "r²SCAN+rVV10 relaxation of a slab in our DFT code, 3 runs (105 to 245 atoms): 41 to 1,180 s each on 16 vCPUs (Intel Xeon).", "r²SCAN+rVV10 single point of a slab in our DFT code (245 atoms): 349 s on 60 vCPUs (Intel Xeon).", "r²SCAN+rVV10 single point of a slab in our DFT code, 2 runs (105 to 140 atoms): 55 to 316 s each on 16 vCPUs (Intel Xeon)."]}